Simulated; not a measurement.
{"series": "Ordered monolayers: R = benzyl; bare NiAl(110); 4.33 molecules per nm²", "what_changes": "the head", "about": "These values are gathered from the members' own records, and the series may have further members that aren't given here. A pair of members is compared in the methods that have both. The methods disagree on it if two put it in opposite orders, each by more than any stated margin, and it's otherwise too close to tell if one is within that margin. Signs are counted likewise. A percentage is null where the mean size is within the margin. Agreement between methods doesn't show that they're right.", "quantities": [{"quantity": "the energy of the equation, per molecule, in eV", "methods_and_checks": ["Plane-wave PAW DFT in VASP 6.6.1, at 0 K with no vibrations. rev-vdW-DF2 relaxed the structures, and r²SCAN+rVV10, optB88-vdW and BEEF-vdW are single points on those. These calculations missed our marks against measured monolayers, as their changes of work function are off by 69 to 87%, mostly too negative, and their energies are unchecked. A second, harder search of 55 random layers found a packing over 0.1 eV lower for 3 of them, by up to 0.3 eV (16%). It moved their changes of work function, which depend strongly on the packing, by about 0.14 eV (12%) on average, and by up to 1.6 eV."], "members": [{"member": "R–COOH → RCOO* + ½ H₂", "rev-vdW-DF2": -1.88, "r²SCAN+rVV10": -1.92, "optB88-vdW": -2.2, "BEEF-vdW": -1.57}, {"member": "R–PO(OH)₂ → RPO₃H* + ½ H₂", "rev-vdW-DF2": -2.64, "r²SCAN+rVV10": -2.7, "optB88-vdW": -2.98, "BEEF-vdW": -2.18}, {"member": "R–SH → RS* + ½ H₂", "rev-vdW-DF2": -1.57, "r²SCAN+rVV10": -1.69, "optB88-vdW": -1.69, "BEEF-vdW": -1.18}], "agreement": {"margin": 0.1, "all methods": {"on_each_member's_sign": {"agree": 3, "disagree": 0}, "on_each_pair's_order": {"agree": 3, "disagree": 0}}, "r²SCAN+rVV10 against rev-vdW-DF2": {"on_each_member's_sign": {"agree": 3, "disagree": 0}, "on_each_pair's_order": {"agree": 3, "disagree": 0}, "mean_difference": -0.0733, "mean_absolute_difference_as_percent_of_the_mean_size": 3.6, "mean_absolute_difference_in_changes_between_members_as_percent_of_their_mean_size": 7.5}, "optB88-vdW against rev-vdW-DF2": {"on_each_member's_sign": {"agree": 3, "disagree": 0}, "on_each_pair's_order": {"agree": 3, "disagree": 0}, "mean_difference": -0.26, "mean_absolute_difference_as_percent_of_the_mean_size": 12.8, "mean_absolute_difference_in_changes_between_members_as_percent_of_their_mean_size": 20.6}, "BEEF-vdW against rev-vdW-DF2": {"on_each_member's_sign": {"agree": 3, "disagree": 0}, "on_each_pair's_order": {"agree": 3, "disagree": 0}, "mean_difference": 0.387, "mean_absolute_difference_as_percent_of_the_mean_size": 19.0, "mean_absolute_difference_in_changes_between_members_as_percent_of_their_mean_size": 14.0}}}, {"quantity": "the change of work function, in eV", "methods_and_checks": ["Plane-wave PAW DFT in VASP 6.6.1, at 0 K with no vibrations. rev-vdW-DF2 relaxed the structures, and r²SCAN+rVV10, optB88-vdW and BEEF-vdW are single points on those. These calculations missed our marks against measured monolayers, as their changes of work function are off by 69 to 87%, mostly too negative, and their energies are unchecked. A second, harder search of 55 random layers found a packing over 0.1 eV lower for 3 of them, by up to 0.3 eV (16%). It moved their changes of work function, which depend strongly on the packing, by about 0.14 eV (12%) on average, and by up to 1.6 eV."], "members": [{"member": "R–COOH → RCOO* + ½ H₂", "rev-vdW-DF2": -1.62, "r²SCAN+rVV10": -1.78, "optB88-vdW": -1.6, "BEEF-vdW": -1.54}, {"member": "R–PO(OH)₂ → RPO₃H* + ½ H₂", "rev-vdW-DF2": -1.66, "r²SCAN+rVV10": -1.76, "optB88-vdW": -1.65, "BEEF-vdW": -1.61}, {"member": "R–SH → RS* + ½ H₂", "rev-vdW-DF2": -1.37, "r²SCAN+rVV10": -1.5, "optB88-vdW": -1.33, "BEEF-vdW": -1.28}], "agreement": {"margin": 0.3, "all methods": {"on_each_member's_sign": {"agree": 3, "disagree": 0}, "on_each_pair's_order": {"agree": 0, "disagree": 0, "too_close_to_tell": 3}}, "r²SCAN+rVV10 against rev-vdW-DF2": {"on_each_member's_sign": {"agree": 3, "disagree": 0}, "on_each_pair's_order": {"agree": 0, "disagree": 0, "too_close_to_tell": 3}, "mean_difference": -0.13, "mean_absolute_difference_as_percent_of_the_mean_size": 8.4, "mean_absolute_difference_in_changes_between_members_as_percent_of_their_mean_size": null}, "optB88-vdW against rev-vdW-DF2": {"on_each_member's_sign": {"agree": 3, "disagree": 0}, "on_each_pair's_order": {"agree": 0, "disagree": 0, "too_close_to_tell": 3}, "mean_difference": 0.0233, "mean_absolute_difference_as_percent_of_the_mean_size": 1.5, "mean_absolute_difference_in_changes_between_members_as_percent_of_their_mean_size": null}, "BEEF-vdW against rev-vdW-DF2": {"on_each_member's_sign": {"agree": 3, "disagree": 0}, "on_each_pair's_order": {"agree": 0, "disagree": 0, "too_close_to_tell": 3}, "mean_difference": 0.0733, "mean_absolute_difference_as_percent_of_the_mean_size": 4.7, "mean_absolute_difference_in_changes_between_members_as_percent_of_their_mean_size": null}}}]}